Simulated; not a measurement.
{"material": "Pm-3m HfRu(110) on Imma Zn₂SnO₄(100) [spinel (110)]", "family": "metals on semiconductors and insulators", "design": {"substrate": "Zn2SnO4", "film": "HfRu", "fit": 1}, "method": "One abrupt interface between two stoichiometric slabs in vacuum, at 0 K, with the film strained to the substrate. Indices are on the axes of each space group's standard setting. Each crystal was relaxed beforehand in r²SCAN+rVV10 in VASP. The learned potential PET-MAD ranked its faces and endings, and with D3 chose the arrangement, and but for magnetic metals and some other magnets set the film's thinning and inner displacements and each slab's far face, which DFT holds as they are. r²SCAN+rVV10 in our DFT code (PAW, 480 eV, dipole correction) relaxed up to 6 Å on each side of the interface, and the same atoms of each slab alone, for up to three pairs of endings. The values are those of the pair with the highest work of separation less the cost of its two cuts, which is the potential's less what the bare slabs gain in DFT. Band edges are those of the unstrained bulk crystals in HSE06, plus any spin–orbit shift from r²SCAN in VASP, lined up by the atoms' potentials in each slab's middle, and followed to the interface along any field there.", "check_against_measurements": {"summary": "The barriers were compared with published measurements on 249 pairs, whatever face was measured and with a pair's two barriers related by its measured gap, and were 0.45 eV off for electrons and 0.53 for holes (root mean square), with the largest misses on wide gaps. Their differences between two substrates under one metal beat predicting none, though for electrons only narrowly without the gaps of over 5 eV, but those between two metals on one substrate didn't: they were 0.44 eV off against 0.38, though 70% of those measured at 0.2 eV or more had the right sign. The works were compared with those of 62 pairs, mostly from liquid drops on ceramics or glass and then raised by 28% (the median by which the solid metals' calculated surface energies exceed their liquids' measured surface tensions), and were 0.76 J/m² too high on average, most of all on nitrides, SiC and diamond, and their differences were worse than predicting none (1.04 against 0.54 J/m²). The dipole is unchecked. Where two metals' barriers were calculated to differ by 0.65 eV or more, the measured difference was typically a third of that, so a ranking of metals is the calculation's, and may not hold in real contacts. The 25 electron barriers that were calculated at 0.6 eV or less, with 1.5 eV or more for holes, were 0.5 eV too low on average. About a fifth of the library was added after this comparison: most of its magnets, ordered alloys and semimetals, every crystal of over 24 atoms, and those with Pr, Nd or a noble gas. Eleven electron barriers with those metals, seven of them Cr's, were then 0.77 eV off, or 0.43 without Cr on BN, which was 2.2 eV too low. Three more were stopped unfinished.", "properties": {"electron barrier": {"bar": "missed, with an error in a change of substrate of 0.63 eV, against a bar of 0.40 and 1.31 for predicting no change", "least_change_taken_as_resolved": "0.65 eV"}, "hole barrier": {"bar": "missed, with an error in a change of substrate of 0.80 eV, against a bar of 0.40 and 1.71 for predicting no change", "least_change_taken_as_resolved": "0.8 eV"}}, "failed": {"a barrier's change between two metals on one substrate": "an error of 0.44 eV, against a bar of 0.40 and 0.38 for predicting no change", "work of separation": "an error in a change of 1.04 J/m², against a bar of 0.45 and 0.54 for predicting no change"}}, "known_limit": "Against measurements of liquid metals on crystals with a gap, this method's works of separation did worse than predicting no change. They are those of ideal, clean faces, and can be many times the measured ones, above all on diamond, SiC and nitrides. Our DFT code often warns that a k-mesh, which is shifted off Γ, lacks the crystal's symmetry. For 107 bulk crystals with that warning, the HSE06 gaps were within 0.1 eV of VASP's. Its effect on the slabs is untested.", "warnings": ["Zn₂SnO₄ is a small ordered cell, which stands for a crystal whose mixed atoms are usually disordered. Its gap and band edges may differ from a random one's by a few tenths of an eV.", "Nothing tests how far the two crystals would react in time, or whether this interface could be grown. Other faces, endings or oxygen contents can give very different values."], "caution": "Some of these results are doubtful; see the notes after them.", "substrate": {"formula": "Zn2SnO4", "space_group": "Imma", "lattice_lengths_A": [5.984, 6.236, 8.66], "face": "(100)", "cells_in_the_ending": 1, "outer_planes_before_relaxing": "ZnSnO₂, Zn₂O₄ at 1.5 Å, Zn₂Sn₂O₄ at 3.0 Å (the cut goes through a plane of Zn₂Sn₂O₄, and leaves it partly filled, with ZnSnO₂)", "on_the_relaxed_bare_face": "each element's outermost atom lies at a depth of 0.0 Å for O, 0.6 Å for Sn and 0.9 Å for Zn", "hse06_gap_eV": 2.82, "r2scan_rvv10_gap_without_spin_orbit_coupling_eV": 1.53, "spin_orbit_coupling_included": true, "bare_ionisation_energy_eV": 7.62, "bare_electron_affinity_eV": 4.81}, "film": {"formula": "HfRu", "space_group": "Pm-3m", "lattice_lengths_A": [3.219, 3.219, 3.219], "face": "(110)", "cells_in_the_ending": 1, "outer_planes_before_relaxing": "HfRu, HfRu at 2.3 Å", "on_the_relaxed_bare_face": "each element's outermost atom lies at a depth of 0.0 Å for Hf and 0.2 Å for Ru", "note": "The lattice lengths are the unstrained crystal's, and the bare levels the strained film's.", "bare_work_function_eV": 4.6}, "fit": "4 cells of HfRu(110) on 1 of Zn₂SnO₄(100), with [001] along [010], in 54.0 Å² and 160 atoms; the film is strained by −3.1% and −4.9% in the plane and +3.6% along its normal", "values": {"electron_barrier_eV": -0.52, "hole_barrier_eV": 3.34, "work_of_separation_J_per_m2": 3.7, "shortest_distance_across_A": 2.06, "interface_dipole_eV": 0.31}, "standard_errors": {"electron_barrier_eV": 0.52, "hole_barrier_eV": 0.52, "interface_dipole_eV": 0.52}, "definitions": {"electron_barrier_eV": "The substrate's conduction edge less the Fermi level.", "hole_barrier_eV": "The Fermi level less the substrate's valence edge.", "work_of_separation_J_per_m2": "The energy to part the interface into two relaxed slabs, with the film still strained.", "shortest_distance_across_A": "The shortest distance between an atom of the substrate and one of the film.", "interface_dipole_eV": "How far joining raises the film's levels against the substrate's, from where a common vacuum level puts them.", "standard_errors": "Rough allowances for tied endings, a field in a slab, charge in r²SCAN's bands or a semimetal's gap on the k-mesh. They aren't statistical, and leave out the method's own error."}, "search": ["the learned potential PET-MAD, with D3's dispersion, relaxed 32 placings of 2 pairs of endings, and has a work of separation of 3.82 J/m² for this one", "Zn₂SnO₄ ends, before relaxing and in one cell of its face, in ZnSnO₂, Zn₂O₄ at 1.5 Å, Zn₂Sn₂O₄ at 3.0 Å (the cut goes through a plane of Zn₂Sn₂O₄, and leaves it partly filled, with ZnSnO₂)", "HfRu ends, before relaxing and in one cell of its face, in HfRu, HfRu at 2.3 Å", "Zn₂SnO₄'s indices are on its ordered cell's axes, and its (100) is the (110) face of its parent spinel"], "other_endings": ["in the same DFT with Zn₂SnO₄ ending in ZnO₂, Zn₂Sn₂O₄ at 1.5 Å, Zn₂O₄ at 3.0 Å (the cut goes through a plane of Zn₂O₄, and leaves it partly filled, with ZnO₂), which ranks 0.53 J/m² behind: electron barrier −0.38 eV, hole barrier 3.19 eV, dipole +0.42 eV and work of separation 3.04 J/m², with a bare ionisation energy of 7.37 eV for Zn₂SnO₄ and Ru–O nearest across (its joined cell's furthest atom, of Zn, moved 1.34 Å; less sure, for charge in r²SCAN's own bands, a negative barrier and a rearranged joined cell)"], "bonding": "shortest distance across 2.06 Å (Hf–O, the film's atom first); contacts within 1.17 times their covalent radii and 0.7 Å of both atoms' shortest: Hf–O 13.0 per nm² at 2.06–2.64 Å, Ru–O 3.7 per nm² at 2.10–2.11 Å, Ru–Zn 3.7 per nm² at 2.39–2.59 Å, Ru–Sn 1.9 per nm² at 2.52 Å", "structure": {"cell_A": [[6.236, 0.0, 0.0], [0.0, 8.66, 0.0], [0.0, 0.0, 51.2]], "symbols": "Zn Sn O O O O Zn Zn O O Zn Zn Sn Sn O O O O O O Zn Zn O O Zn Zn Sn Sn O O O O O O Zn Zn O O Zn Zn Sn Sn O O O O O O Zn Zn O O Zn Zn Sn Sn O O O O O O Zn Zn O O Zn Zn Sn Sn O O O O O O Zn Zn O O Zn Zn Sn Sn O O O O O O Zn Zn O O Zn Zn Sn Sn O O O O O O Zn Zn O O Zn Sn O O Hf Ru Hf Ru Hf Ru Hf Ru Hf Ru Hf Ru Hf Ru Hf Ru Hf Ru Hf Ru Hf Ru Hf Ru Hf Ru Hf Ru Hf Ru Hf Ru Hf Ru Hf Ru Hf Ru Hf Ru Hf Ru Hf Ru Hf Ru Hf Ru", "substrate_atoms": 112, "positions_from_the_learned_potential_A": [[0.74, 5.5, 7.61], [0.14, 8.66, 7.45], [0.67, 1.8, 7.01], [6.04, 6.8, 6.82], [1.66, 8.51, 8.71], [4.75, 8.6, 8.61], [1.65, 1.9, 8.69], [4.63, 6.72, 8.9], [1.52, 4.31, 8.73], [4.72, 4.63, 8.8], [4.68, 1.18, 10.11], [1.56, 7.45, 10.27], [3.13, 4.35, 10.1], [6.2, 4.28, 10.22], [3.19, 6.37, 10.25], [3.03, 2.31, 10.04], [6.18, 6.35, 10.25], [0.12, 2.26, 10.16], [4.64, 4.3, 11.59], [1.58, 4.3, 11.55], [4.68, 6.45, 11.72], [1.57, 2.18, 11.68], [4.67, 8.65, 11.78], [1.56, 0.05, 11.81], [1.56, 5.55, 13.18], [4.68, 3.11, 13.18], [0.0, 0.0, 13.18], [3.12, 0.0, 13.18], [0.11, 2.04, 13.18], [6.13, 6.62, 13.18], [3.01, 2.04, 13.18], [3.22, 6.62, 13.18], [1.56, 0.01, 14.58], [4.68, 8.65, 14.58], [1.56, 2.16, 14.67], [4.68, 6.49, 14.67], [1.56, 4.32, 14.77], [4.68, 4.34, 14.77], [4.68, 1.22, 16.17], [1.56, 7.44, 16.17], [3.12, 4.33, 16.17], [0.0, 4.33, 16.17], [3.22, 6.37, 16.17], [3.01, 2.29, 16.17], [6.13, 6.37, 16.17], [0.11, 2.29, 16.17], [4.68, 4.34, 17.57], [1.56, 4.32, 17.57], [4.68, 6.49, 17.67], [1.56, 2.16, 17.67], [4.68, 8.65, 17.76], [1.56, 0.01, 17.76], [1.56, 5.55, 19.16], [4.68, 3.11, 19.16], [0.0, 0.0, 19.16], [3.12, 0.0, 19.16], [0.11, 2.04, 19.16], [6.13, 6.62, 19.16], [3.01, 2.04, 19.16], [3.22, 6.62, 19.16], [1.56, 0.01, 20.56], [4.68, 8.65, 20.56], [1.56, 2.16, 20.66], [4.68, 6.49, 20.66], [1.56, 4.32, 20.76], [4.68, 4.34, 20.76], [4.68, 1.22, 22.16], [1.56, 7.44, 22.16], [3.12, 4.33, 22.16], [0.0, 4.33, 22.16], [3.22, 6.37, 22.16], [3.01, 2.29, 22.16], [6.13, 6.37, 22.16], [0.11, 2.29, 22.16], [4.68, 4.34, 23.55], [1.56, 4.32, 23.55], [4.68, 6.49, 23.65], [1.56, 2.16, 23.65], [4.68, 8.65, 23.75], [1.56, 0.01, 23.75], [1.56, 5.55, 25.15], [4.68, 3.11, 25.15], [0.0, 0.0, 25.15], [3.12, 0.0, 25.15], [0.11, 2.04, 25.15], [6.13, 6.62, 25.15], [3.01, 2.04, 25.15], [3.22, 6.62, 25.15], [1.55, 0.07, 26.51], [4.68, 8.58, 26.56], [1.55, 2.25, 26.57], [4.68, 6.42, 26.66], [1.53, 4.31, 26.87], [4.69, 4.28, 26.85], [4.64, 1.09, 28.12], [1.47, 7.19, 27.62], [3.13, 4.2, 28.25], [6.23, 4.35, 28.32], [3.16, 6.29, 28.18], [2.98, 2.17, 28.1], [6.08, 6.36, 28.21], [0.06, 2.23, 28.42], [4.61, 4.11, 29.64], [1.62, 4.25, 29.67], [6.2, 7.47, 30.12], [1.73, 1.56, 29.5], [4.62, 8.62, 29.78], [1.58, 8.26, 29.33], [5.54, 2.43, 30.37], [3.14, 7.16, 30.1], [2.79, 1.3, 31.15], [6.08, 5.67, 31.05], [4.56, 6.91, 44.38], [6.12, 0.42, 44.09], [4.56, 0.42, 41.96], [6.11, 6.91, 41.9], [4.55, 6.91, 39.55], [6.11, 0.42, 39.55], [4.56, 0.41, 37.17], [6.11, 6.91, 37.22], [4.55, 6.91, 34.79], [6.11, 0.42, 34.88], [4.5, 0.44, 32.13], [6.11, 6.98, 32.69], [4.56, 2.58, 44.38], [6.12, 4.74, 44.09], [4.56, 4.75, 41.96], [6.11, 2.58, 41.9], [4.55, 2.58, 39.55], [6.11, 4.75, 39.55], [4.56, 4.75, 37.17], [6.11, 2.58, 37.22], [4.55, 2.58, 34.8], [6.09, 4.74, 34.84], [4.6, 4.74, 32.2], [6.11, 2.59, 32.69], [1.44, 6.91, 44.38], [3.0, 0.42, 44.09], [1.44, 0.42, 41.96], [3.0, 6.91, 41.9], [1.44, 6.91, 39.55], [3.0, 0.42, 39.55], [1.44, 0.41, 37.17], [3.0, 6.91, 37.22], [1.42, 6.85, 34.81], [2.98, 0.4, 34.8], [1.41, 0.44, 32.46], [2.98, 6.82, 32.59], [1.44, 2.58, 44.38], [3.0, 4.74, 44.09], [1.44, 4.75, 41.96], [3.0, 2.58, 41.9], [1.44, 2.58, 39.55], [3.0, 4.75, 39.55], [1.44, 4.75, 37.19], [3.0, 2.58, 37.21], [1.45, 2.64, 34.83], [3.01, 4.76, 34.87], [1.45, 4.66, 31.83], [2.99, 2.71, 32.7]], "relaxed_positions_A": [[0.74, 5.5, 7.61], [0.14, 8.66, 7.45], [0.67, 1.8, 7.01], [6.04, 6.8, 6.82], [1.66, 8.51, 8.71], [4.75, 8.6, 8.61], [1.65, 1.9, 8.69], [4.63, 6.72, 8.9], [1.52, 4.31, 8.73], [4.72, 4.63, 8.8], [4.68, 1.18, 10.11], [1.56, 7.45, 10.27], [3.13, 4.35, 10.1], [6.2, 4.28, 10.22], [3.19, 6.37, 10.25], [3.03, 2.31, 10.04], [6.18, 6.35, 10.25], [0.12, 2.26, 10.16], [4.64, 4.3, 11.59], [1.58, 4.3, 11.55], [4.68, 6.45, 11.72], [1.57, 2.18, 11.68], [4.67, 8.65, 11.78], [1.56, 0.05, 11.81], [1.56, 5.55, 13.18], [4.68, 3.11, 13.18], [0.0, 0.0, 13.18], [3.12, 0.0, 13.18], [0.11, 2.04, 13.18], [6.13, 6.62, 13.18], [3.01, 2.04, 13.18], [3.22, 6.62, 13.18], [1.56, 0.01, 14.58], [4.68, 8.65, 14.58], [1.56, 2.16, 14.67], [4.68, 6.49, 14.67], [1.56, 4.32, 14.77], [4.68, 4.34, 14.77], [4.68, 1.22, 16.17], [1.56, 7.44, 16.17], [3.12, 4.33, 16.17], [0.0, 4.33, 16.17], [3.22, 6.37, 16.17], [3.01, 2.29, 16.17], [6.13, 6.37, 16.17], [0.11, 2.29, 16.17], [4.68, 4.34, 17.57], [1.56, 4.32, 17.57], [4.68, 6.49, 17.67], [1.56, 2.16, 17.67], [4.68, 8.65, 17.76], [1.56, 0.01, 17.76], [1.56, 5.55, 19.16], [4.68, 3.11, 19.16], [0.0, 0.0, 19.16], [3.12, 0.0, 19.16], [0.11, 2.04, 19.16], [6.13, 6.62, 19.16], [3.01, 2.04, 19.16], [3.22, 6.62, 19.16], [1.56, 0.01, 20.56], [4.68, 8.65, 20.56], [1.56, 2.16, 20.66], [4.68, 6.49, 20.66], [1.56, 4.32, 20.76], [4.68, 4.34, 20.76], [4.68, 1.22, 22.16], [1.56, 7.44, 22.16], [3.12, 4.33, 22.16], [0.0, 4.33, 22.16], [3.22, 6.37, 22.16], [3.01, 2.29, 22.16], [6.13, 6.37, 22.16], [0.11, 2.29, 22.16], [4.68, 4.34, 23.55], [1.56, 4.32, 23.55], [4.68, 6.49, 23.65], [1.56, 2.16, 23.65], [4.68, 8.65, 23.75], [1.56, 0.01, 23.75], [1.56, 5.55, 25.15], [4.68, 3.11, 25.15], [0.0, 0.0, 25.15], [3.12, 0.0, 25.15], [0.11, 2.04, 25.15], [6.13, 6.62, 25.15], [3.01, 2.04, 25.15], [3.22, 6.62, 25.15], [1.55, 0.07, 26.49], [4.68, 8.59, 26.54], [1.54, 2.25, 26.59], [4.67, 6.42, 26.68], [1.53, 4.32, 26.86], [4.68, 4.29, 26.84], [4.64, 1.09, 28.11], [1.47, 7.23, 27.67], [3.12, 4.21, 28.26], [6.23, 4.36, 28.32], [3.16, 6.3, 28.2], [2.98, 2.18, 28.11], [6.08, 6.37, 28.2], [0.06, 2.24, 28.39], [4.62, 4.11, 29.63], [1.61, 4.25, 29.67], [6.2, 7.49, 30.14], [1.73, 1.6, 29.53], [4.63, 8.63, 29.75], [1.59, 8.29, 29.36], [5.52, 2.45, 30.37], [3.16, 7.19, 30.11], [2.83, 1.29, 31.16], [6.08, 5.67, 31.03], [4.56, 6.89, 44.36], [6.12, 0.39, 44.08], [4.56, 0.39, 41.94], [6.12, 6.88, 41.88], [4.56, 6.89, 39.53], [6.12, 0.39, 39.53], [4.56, 0.39, 37.17], [6.12, 6.89, 37.21], [4.56, 6.89, 34.78], [6.12, 0.39, 34.87], [4.53, 0.43, 32.16], [6.13, 6.99, 32.68], [4.56, 2.56, 44.36], [6.12, 4.72, 44.08], [4.56, 4.72, 41.94], [6.12, 2.56, 41.88], [4.56, 2.56, 39.53], [6.12, 4.72, 39.53], [4.56, 4.72, 37.15], [6.12, 2.56, 37.21], [4.56, 2.56, 34.79], [6.11, 4.72, 34.87], [4.61, 4.73, 32.2], [6.14, 2.58, 32.68], [1.45, 6.89, 44.36], [3.01, 0.39, 44.08], [1.44, 0.39, 41.94], [3.0, 6.88, 41.88], [1.44, 6.89, 39.53], [3.0, 0.39, 39.53], [1.44, 0.39, 37.16], [3.0, 6.89, 37.21], [1.43, 6.84, 34.8], [2.99, 0.38, 34.85], [1.43, 0.43, 32.45], [3.01, 6.83, 32.6], [1.45, 2.56, 44.36], [3.01, 4.72, 44.08], [1.44, 4.72, 41.94], [3.0, 2.56, 41.88], [1.44, 2.56, 39.53], [3.0, 4.72, 39.53], [1.44, 4.73, 37.18], [3.0, 2.55, 37.21], [1.46, 2.6, 34.82], [3.02, 4.74, 34.87], [1.44, 4.66, 31.86], [3.0, 2.71, 32.69]], "largest_force_eV_per_A": 0.028}, "notes_on_the_results": {"warnings": ["Zn₂SnO₄'s bare levels, and so the dipole, are those of its partly filled plane, and may be far from a real surface's. So may the line-up, where the crystals hardly bond.", "The Fermi level has reached r²SCAN's own conduction band, whose carriers hold it back, so the barriers are less sure. The edges are read just behind the relaxed atoms.", "A negative barrier's size isn't reliable, since the edges were corrected after the charge had settled, and the k-mesh misses the band's extremum. It means that there is little or no barrier, and that the other is about the gap.", "The joined cell has rearranged, moving an atom of O in Zn₂SnO₄ by 3.0 Å, and another search could end elsewhere.", "The crystals have begun to react or mix, and the values include that. These atoms have lost at least half of their shortest bonds to their own crystal, and are bonded to the other: 2 O of Zn₂SnO₄ (from Sn to Hf).", "Alone, the slab of Zn₂SnO₄ has rearranged, moving an atom of Zn by 1.4 Å, much as in the joined cell. Its bare levels are that slab's, and the work is measured against it."]}, "run_times": ["structure search with the learned potential PET-MAD and D3 (160 atoms): 416 s on 16 vCPUs (AMD EPYC).", "r²SCAN+rVV10 potentials and edges of a bulk crystal in our DFT code (14 atoms): 10 s on 16 vCPUs (AMD EPYC).", "HSE06 band edges of a bulk crystal in our DFT code (14 atoms): 15 s on 16 vCPUs (AMD EPYC).", "r²SCAN+rVV10 relaxation of a slab in our DFT code, 5 runs (48 to 160 atoms): 85 to 651 s each on 16 vCPUs (AMD EPYC, Intel Xeon).", "r²SCAN+rVV10 single point of a slab in our DFT code, 2 runs (160 atoms): 337 to 350 s each on 60 vCPUs (Intel Xeon).", "r²SCAN+rVV10 single point of a slab in our DFT code, 3 runs (48 to 112 atoms): 49 to 434 s each on 16 vCPUs (AMD EPYC, Intel Xeon)."]}